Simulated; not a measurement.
{"formula": "Li2NiSi3", "space_group": "P6_3/mmc", "property": "Bader charges", "method": {"name": "r²SCAN, with Bader's analysis of the density", "program": "our DFT code", "known_error": "In our tests on over 100 crystals, our DFT code's and VASP's mean charges of an element differed by 0.01 e in the median, and by about 0.3 e at most, in perchlorates, where our DFT code's match a calculation with all the electrons."}, "notes": ["A Bader charge is not an oxidation state: in a salt it's usually smaller, and in an alloy it also counts how the atoms share the space.", "Our own script averages the atoms' charges, and gives any maximum of the density on a bond between two like atoms of a non-metal or metalloid to those atoms.", "Electrons between the atoms, as in an electride, count as an atom's unless the density has a maximum there."], "values": {"mean_charges_e": {"Li": 0.87, "Ni": -0.69, "Si": -0.35}, "mean_basin_volumes_Å3": {"Li": 3.4, "Ni": 15.7, "Si": 19.0}}, "structure": {"cell": {"a": 4.964, "c": 7.435}, "sites": [["Li", "4f", "1/3", "2/3", 0.0639], ["Ni", "2a", 0, 0, 0], ["Si", "6h", 0.83, 0.66, 0.25]], "relaxed_in": "r²SCAN", "starting_structure": "a guess, made by putting other elements into another crystal's structure, and relaxing or resizing it with learned potentials"}, "ground_state": {"method": "r²SCAN", "program": "our DFT code", "energy_above_hull_meV_per_atom": 0, "magnetic_order": "none"}, "run_times": {"this_property": ["Our DFT code, r²SCAN single point with Bader charges (12 atoms, 700 k-points): 18 s on 4 vCPUs (Intel Xeon)."]}}